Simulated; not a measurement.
{"formula": "CsRa2Nb3O10", "space_group": "P4/mmm", "property": "effective masses", "method": {"name": "r²SCAN without spin–orbit coupling or phonons, as the bare bands' conductivity masses, averaged over each edge's carriers at 300 K", "program": "The DFT code and BoltzTraP2 26.3.1", "known_error": "In our tests against HSE06 with spin–orbit coupling, r²SCAN's mean masses were 8% off for the electrons of 12 semiconductors and 13% off for the holes of nine, which were mostly too light."}, "notes": ["A carrier's mass is the harmonic mean over directions.", "The distance to the next band is the least at one k-point, among the states within 0.1 eV of the edge.", "Spin–orbit coupling on its heavy atoms can change the masses markedly.", "Values are capped at 50 mₑ. A heavier mass is only rough, and the interpolation's noise can make it far too light.", "The remaining notes are on the crystal's structure and ground state.", "Nearly all the compounds of Ra from which the hull is built are copies of like elements' compounds, so a missing competing phase is likelier than usual.", "The gap in r²SCAN is typically 20 to 30% too narrow, by our tests.", "With spin–orbit coupling a gap in r²SCAN is usually too narrow, so it needn't be nearer the real one than the gap without."], "values": {"electron_mass_mₑ": 0.46, "electron_masses_by_direction_mₑ": {"in the ab plane": 0.31, "along c": "over 50"}, "electron_density_of_states_mass_mₑ": 0.86, "effective_density_of_conduction_states_at_300_K_per_cm3": 2e+19, "conduction_bottom_at": "Z", "distance_to_the_next_conduction_band_eV": 0.28, "hole_mass_mₑ": 2.7, "hole_masses_by_direction_mₑ": {"in the ab plane": 1.8, "along c": "over 50"}, "hole_density_of_states_mass_mₑ": 5.2, "effective_density_of_valence_states_at_300_K_per_cm3": 3e+20, "valence_top_at": "A", "distance_to_the_next_valence_band_eV": 0.0}, "structure": {"cell": {"a": 3.983, "c": 16.223}, "sites": [["Cs", "1a", 0, 0, 0], ["Ra", "2g", 0, 0, 0.3557], ["Nb", "1d", 0.5, 0.5, 0.5], ["Nb", "2h", 0.5, 0.5, 0.2032], ["O", "2e", 0, 0.5, 0.5], ["O", "2h", 0.5, 0.5, 0.0955], ["O", "2h", 0.5, 0.5, 0.3785], ["O", "4i", 0, 0.5, 0.2281]], "relaxed_in": "r²SCAN", "starting_structure": "a guess, made by putting other elements into another crystal's structure, with its cell estimated from like compounds, by learned potentials and a fit to DFT's volumes"}, "ground_state": {"method": "r²SCAN", "program": "dft", "energy_above_hull_meV_per_atom": 9, "magnetic_order": "none"}, "notes_on_the_results": {"notes": ["Electrons, whose edge lies at Z: 0.31 mₑ in the ab plane and over 100000 along c, with a harmonic mean of 0.46. Their density-of-states mass, with all bands and valleys, is 0.86 mₑ. At the edge's own wavevector, the next band lies 0.30 eV higher. Among the states within 0.1 eV of the edge, that vertical distance falls to about 0.28 eV.", "Holes, whose edge lies at A: 1.78 mₑ in the ab plane and over 15000 along c, with a harmonic mean of 2.67. Their density-of-states mass, with all bands and valleys, is 5.21 mₑ. Two bands meet at the edge, to within 5 meV."]}, "run_times": {"this_property": ["r²SCAN single point with band energies, 2 runs (16 atoms, 32 k-points): 12 s (bands at 40 k-points) and 15 s (bands at 2 k-points) on 4 vCPUs.", "r²SCAN single point with band energies, 5 runs (16 atoms, 32 k-points): from 12 s (bands at 68 k-points) to 32 s (bands at 320 k-points) on 16 vCPUs (Intel Xeon), summing to 95 s.", "BoltzTraP2, band interpolation and Boltzmann transport (16 atoms, 10 bands, 316 irreducible k-points): 13 s on 4 vCPUs (Intel Xeon).", "Together these used 28 vCPU-minutes."]}}